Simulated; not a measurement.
{"series": "The cleavage of rock-salt TiN on (1 0 0), with guests on N sites, 1 in 4 cells", "what_changes": "the guest", "about": "These values are gathered from the members' own records, and the series may have further members that aren't given here. A pair of members is compared in the methods that have both. The methods disagree on it if two put it in opposite orders, each by more than any stated margin, and it's otherwise too close to tell if one is within that margin. Signs are counted likewise. A percentage is null where the mean size is within the margin. Agreement between methods doesn't show that they're right.", "quantities": [{"quantity": "the change in the relaxed work of separation, in eV for each guest", "methods_and_checks": ["The work of separation is the energy to part the crystal at a cut, per unit area, and so is the sum of the two new faces' energies. The rigid one moves the two sides apart with no atom relaxed, and the traction is its slope with the opening. The relaxed work's change for each guest is the guest's energy on the new face less that in the crystal, which is the segregation energy in Rice and Wang's theory of embrittlement. A negative one weakens the crystal. The number of guests is fixed, as in a fast fracture, and every cell is neutral. r²SCAN relaxed a member in VASP 6.6.1 (a patched build), and any other functional is a single point on its structures, strained to its own lattice but for HSE06 and r²SCAN+rVV10. Values of this sort haven't been checked against measurements."], "members": [{"member": "B", "r2SCAN": -0.03, "PBEsol": 0.05, "RPBE": 0.12, "r2SCAN+rVV10": -0.06}, {"member": "C", "r2SCAN": 0.17, "PBEsol": 0.21, "RPBE": 0.24, "r2SCAN+rVV10": 0.15}, {"member": "O", "r2SCAN": -0.31, "PBEsol": -0.36, "RPBE": -0.32, "r2SCAN+rVV10": -0.33}, {"member": "F", "r2SCAN": -0.81, "PBEsol": -0.95, "RPBE": -0.93, "r2SCAN+rVV10": -0.84}, {"member": "Si", "r2SCAN": -4.35, "PBEsol": -3.99, "RPBE": -3.8, "r2SCAN+rVV10": -4.38}, {"member": "P", "r2SCAN": -3.67, "PBEsol": -3.43, "RPBE": -3.28, "r2SCAN+rVV10": -3.68}, {"member": "S", "r2SCAN": -3.56, "PBEsol": -3.42, "RPBE": -3.33, "r2SCAN+rVV10": -3.55}, {"member": "Cl", "r2SCAN": -4.5, "PBEsol": -4.3, "RPBE": -4.36, "r2SCAN+rVV10": -4.47}], "agreement": {"margin": 0.03, "all methods": {"on_each_member's_sign": {"agree": 7, "disagree": 1}, "on_each_pair's_order": {"agree": 27, "disagree": 1}}, "PBEsol against r2SCAN": {"on_each_member's_sign": {"agree": 7, "disagree": 0, "too_close_to_tell": 1}, "on_each_pair's_order": {"agree": 27, "disagree": 0, "too_close_to_tell": 1}, "mean_difference": 0.109, "mean_absolute_difference_as_percent_of_the_mean_size": 7.2, "mean_absolute_difference_in_changes_between_members_as_percent_of_their_mean_size": 8.2}, "RPBE against r2SCAN": {"on_each_member's_sign": {"agree": 7, "disagree": 0, "too_close_to_tell": 1}, "on_each_pair's_order": {"agree": 27, "disagree": 1}, "mean_difference": 0.175, "mean_absolute_difference_as_percent_of_the_mean_size": 9.5, "mean_absolute_difference_in_changes_between_members_as_percent_of_their_mean_size": 10.7}, "r2SCAN+rVV10 against r2SCAN": {"on_each_member's_sign": {"agree": 7, "disagree": 0, "too_close_to_tell": 1}, "on_each_pair's_order": {"agree": 28, "disagree": 0}, "mean_difference": -0.0125, "mean_absolute_difference_as_percent_of_the_mean_size": 1.0, "mean_absolute_difference_in_changes_between_members_as_percent_of_their_mean_size": 1.0}}}, {"quantity": "the change in the peak of the rigid traction, in per cent", "methods_and_checks": ["The work of separation is the energy to part the crystal at a cut, per unit area, and so is the sum of the two new faces' energies. The rigid one moves the two sides apart with no atom relaxed, and the traction is its slope with the opening. The relaxed work's change for each guest is the guest's energy on the new face less that in the crystal, which is the segregation energy in Rice and Wang's theory of embrittlement. A negative one weakens the crystal. The number of guests is fixed, as in a fast fracture, and every cell is neutral. r²SCAN relaxed a member in VASP 6.6.1 (a patched build), and any other functional is a single point on its structures, strained to its own lattice but for HSE06 and r²SCAN+rVV10. Values of this sort haven't been checked against measurements."], "members": [{"member": "B", "r2SCAN": -1.9, "PBEsol": -1.5, "RPBE": -0.9, "r2SCAN+rVV10": -2.0}, {"member": "C", "r2SCAN": 1.6, "PBEsol": 1.9, "RPBE": 2.6, "r2SCAN+rVV10": 1.4}, {"member": "O", "r2SCAN": -3.5, "PBEsol": -3.6, "RPBE": -4.7, "r2SCAN+rVV10": -3.2}, {"member": "F", "r2SCAN": -8.9, "PBEsol": -9.0, "RPBE": -10.8, "r2SCAN+rVV10": -8.4}, {"member": "Si", "r2SCAN": -17.8, "PBEsol": -16.3, "RPBE": -18.4, "r2SCAN+rVV10": -17.0}, {"member": "P", "r2SCAN": -15.1, "PBEsol": -13.6, "RPBE": -16.0, "r2SCAN+rVV10": -14.3}, {"member": "S", "r2SCAN": -15.0, "PBEsol": -13.7, "RPBE": -16.7, "r2SCAN+rVV10": -14.1}, {"member": "Cl", "r2SCAN": -18.4, "PBEsol": -17.4, "RPBE": -21.2, "r2SCAN+rVV10": -17.2}], "agreement": {"margin": 1.0, "all methods": {"on_each_member's_sign": {"agree": 7, "disagree": 0, "too_close_to_tell": 1}, "on_each_pair's_order": {"agree": 26, "disagree": 0, "too_close_to_tell": 2}}, "PBEsol against r2SCAN": {"on_each_member's_sign": {"agree": 8, "disagree": 0}, "on_each_pair's_order": {"agree": 26, "disagree": 0, "too_close_to_tell": 2}, "mean_difference": 0.725, "mean_absolute_difference_as_percent_of_the_mean_size": 7.5, "mean_absolute_difference_in_changes_between_members_as_percent_of_their_mean_size": 8.8}, "RPBE against r2SCAN": {"on_each_member's_sign": {"agree": 7, "disagree": 0, "too_close_to_tell": 1}, "on_each_pair's_order": {"agree": 26, "disagree": 0, "too_close_to_tell": 2}, "mean_difference": -0.887, "mean_absolute_difference_as_percent_of_the_mean_size": 13.5, "mean_absolute_difference_in_changes_between_members_as_percent_of_their_mean_size": 17.2}, "r2SCAN+rVV10 against r2SCAN": {"on_each_member's_sign": {"agree": 8, "disagree": 0}, "on_each_pair's_order": {"agree": 26, "disagree": 0, "too_close_to_tell": 2}, "mean_difference": 0.525, "mean_absolute_difference_as_percent_of_the_mean_size": 5.8, "mean_absolute_difference_in_changes_between_members_as_percent_of_their_mean_size": 6.4}}}]}